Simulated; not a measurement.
{"formula": "MgMn4P2", "space_group": "Cmmm", "property": "magnetic ground state among collinear orders", "method": {"name": "r²SCAN", "program": "dft", "known_error": "On metals of V to Ni other than oxides and halides in our tests, it told rightly whether a magnet has a net moment or is an antiferromagnet in 82 of 96, made strong magnets' net moments 14% too large on average, and gave moments to 13 of 22 that have no magnetic order. Its competing phases and elements may have used any of our builds. Put on one zero, their energies agreed within 0.13 meV per atom in nine of ten, but about one magnetic run in fifty ended in another state."}, "notes": ["The moments are spins alone, and a site's is that within a sphere whose radius is about 0.4 of its atom's shortest bond.", "A label such as Mn1 counts that element's sites, in the structure's order.", "Plain r²SCAN's moments in the antiferromagnetic metals that we tested were about right where the measured ones are large, but 1 to 2 μB too high where those are about 2 μB or less. Plain r²SCAN also gives moments, small or large, to many metals that have no magnetic order.", "r²SCAN's large moments on Mn made several metals' volumes over 5% too large in our tests."], "caution": "Some of these results are doubtful; see the notes after them.", "structure": {"cell": {"a": 4.024, "b": 12.859, "c": 4.029}, "sites": [["Mg", "2a", 0, 0, 0], ["Mn", "4i", 0, 0.3162, 0], ["Mn", "4j", 0, 0.1829, 0.5], ["P", "4j", 0, 0.4128, 0.5]], "relaxed_in": "r²SCAN", "starting_structure": "a guess, made by putting other elements into a known structure and scaling its cell"}, "values": {"magnetic_order": "antiferromagnetic", "kind_of_order_is_decided_in_this_method": true, "net_moment_μB_per_formula_unit": 0.0, "site_moments_μB": {"Mn1": [3.33, -3.33], "Mn2": [3.22, -3.22], "P": [0.03, -0.03]}, "list_of_orders": [{"order": "the ground state's order (spins opposed in all of the Mn1–Mn1 pairs at 2.64 Å, all of the Mn1–Mn2 pairs at 2.64 Å and all of the Mn2–Mn2 pairs at 4.70 Å)", "energy_meV_per_magnetic_atom": -126}, {"order": "spins opposed in all of the Mn1–Mn1 pairs at 2.64 Å, all of the Mn1–Mn2 pairs at 2.64 Å and none of the Mn2–Mn2 pairs at 4.70 Å", "energy_meV_per_magnetic_atom": -91}, {"order": "spins opposed in none of the Mn1–Mn1 pairs at 2.64 Å, half of the Mn1–Mn2 pairs at 2.64 Å and all of the Mn2–Mn2 pairs at 4.70 Å", "energy_meV_per_magnetic_atom": -11.3}, {"order": "parallel spins", "energy_meV_per_magnetic_atom": 0}]}, "ground_state": {"method": "r²SCAN", "program": "dft", "energy_above_hull_meV_per_atom": 175}, "notes_on_the_results": {"notes": ["By their coarse meshes of k-points, the list's energies can be several meV off.", "Spins are opposed in all of the Mn1–Mn1 pairs at 2.64 Å and in all of the Mn1–Mn2 pairs at 2.64 Å. The spins form alternating (010) layers, 1.7 to 4.7 Å apart.", "This is the lowest state found from 33 collinear starts. The list's distances and energies, per Mn, are from rougher runs with fewer k-points, on one structure close to the final one. With the two compared states relaxed and with the full k-points, this state lies 104 meV per Mn below the state that parallel spins led to. Some spins of a parallel start turned over by themselves, so there is no relaxed parallel state to compare with. The list leaves out further states, from +0.4 up."]}}